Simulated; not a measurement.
{"material": "I4/mmm MoSi₂(001) on I-42d MgGeP₂(110)", "family": "metals on semiconductors and insulators", "design": {"substrate": "MgGeP2", "film": "MoSi2", "fit": 1}, "method": "One abrupt interface between two stoichiometric slabs in vacuum, at 0 K, with the film strained to the substrate. Indices are on the axes of each space group's standard setting. Each crystal was relaxed beforehand in r²SCAN+rVV10 in VASP. The learned potential PET-MAD ranked its faces and endings, and with D3 chose the arrangement, and but for magnetic metals and some other magnets set the film's thinning and inner displacements and each slab's far face, which DFT holds as they are. r²SCAN+rVV10 in our DFT code (PAW, 480 eV, dipole correction) relaxed up to 6 Å on each side of the interface, and the same atoms of each slab alone, for up to three pairs of endings. The values are those of the pair with the highest work of separation less the cost of its two cuts, which is the potential's less what the bare slabs gain in DFT. Band edges are those of the unstrained bulk crystals in HSE06, plus any spin–orbit shift from r²SCAN in VASP, lined up by the atoms' potentials in each slab's middle, and followed to the interface along any field there.", "check_against_measurements": {"summary": "The barriers were compared with published measurements on 249 pairs, whatever face was measured and with a pair's two barriers related by its measured gap, and were 0.45 eV off for electrons and 0.53 for holes (root mean square), with the largest misses on wide gaps. Their differences between two substrates under one metal beat predicting none, though for electrons only narrowly without the gaps of over 5 eV, but those between two metals on one substrate didn't: they were 0.44 eV off against 0.38, though 70% of those measured at 0.2 eV or more had the right sign. The works were compared with those of 62 pairs, mostly from liquid drops on ceramics or glass and then raised by 28% (the median by which the solid metals' calculated surface energies exceed their liquids' measured surface tensions), and were 0.76 J/m² too high on average, most of all on nitrides, SiC and diamond, and their differences were worse than predicting none (1.04 against 0.54 J/m²). The dipole is unchecked. Where two metals' barriers were calculated to differ by 0.65 eV or more, the measured difference was typically a third of that, so a ranking of metals is the calculation's, and may not hold in real contacts. The 25 electron barriers that were calculated at 0.6 eV or less, with 1.5 eV or more for holes, were 0.5 eV too low on average. About a fifth of the library was added after this comparison: most of its magnets, ordered alloys and semimetals, every crystal of over 24 atoms, and those with Pr, Nd or a noble gas. Eleven electron barriers with those metals, seven of them Cr's, were then 0.77 eV off, or 0.43 without Cr on BN, which was 2.2 eV too low. Three more were stopped unfinished.", "properties": {"electron barrier": {"bar": "missed, with an error in a change of substrate of 0.63 eV, against a bar of 0.40 and 1.31 for predicting no change", "least_change_taken_as_resolved": "0.65 eV"}, "hole barrier": {"bar": "missed, with an error in a change of substrate of 0.80 eV, against a bar of 0.40 and 1.71 for predicting no change", "least_change_taken_as_resolved": "0.8 eV"}}, "failed": {"a barrier's change between two metals on one substrate": "an error of 0.44 eV, against a bar of 0.40 and 0.38 for predicting no change", "work of separation": "an error in a change of 1.04 J/m², against a bar of 0.45 and 0.54 for predicting no change"}}, "known_limit": "Against measurements of liquid metals on crystals with a gap, this method's works of separation did worse than predicting no change. They are those of ideal, clean faces, and can be many times the measured ones, above all on diamond, SiC and nitrides. Our DFT code often warns that a k-mesh, which is shifted off Γ, lacks the crystal's symmetry. For 107 bulk crystals with that warning, the HSE06 gaps were within 0.1 eV of VASP's. Its effect on the slabs is untested.", "warnings": ["Nothing tests how far the two crystals would react in time, or whether this interface could be grown. Other faces, endings or oxygen contents can give very different values."], "substrate": {"formula": "MgGeP2", "space_group": "I-42d", "lattice_lengths_A": [5.746, 5.746, 10.588], "face": "(110)", "cells_in_the_ending": 1, "outer_planes_before_relaxing": "MgGeP₂, MgGeP₂ at 2.2 Å", "on_the_relaxed_bare_face": "each element's outermost atom lies at a depth of 0.0 Å for P, 0.7 Å for Mg and 0.8 Å for Ge", "hse06_gap_eV": 2.09, "r2scan_rvv10_gap_without_spin_orbit_coupling_eV": 1.67, "spin_orbit_coupling_included": true, "bare_ionisation_energy_eV": 5.79, "bare_electron_affinity_eV": 3.71}, "film": {"formula": "MoSi2", "space_group": "I4/mmm", "lattice_lengths_A": [3.198, 3.198, 7.817], "face": "(001)", "cells_in_the_ending": 1, "outer_planes_before_relaxing": "Si, Mo at 1.3 Å, Si at 2.6 Å", "on_the_relaxed_bare_face": "each element's outermost atom lies at a depth of 0.0 Å for Si and 1.2 Å for Mo", "note": "The lattice lengths are the unstrained crystal's, and the bare levels the strained film's.", "bare_work_function_eV": 4.64}, "fit": "8 cells of MoSi₂(001) on 2 of MgGeP₂(110), with [010] along [1-11], in 86.0 Å² and 144 atoms; the film is strained by +4.4% and +0.7% in the plane and −0.4% along its normal", "values": {"electron_barrier_eV": 0.97, "hole_barrier_eV": 1.12, "work_of_separation_J_per_m2": 1.6, "shortest_distance_across_A": 2.23, "interface_dipole_eV": -0.03}, "standard_errors": {}, "definitions": {"electron_barrier_eV": "The substrate's conduction edge less the Fermi level.", "hole_barrier_eV": "The Fermi level less the substrate's valence edge.", "work_of_separation_J_per_m2": "The energy to part the interface into two relaxed slabs, with the film still strained.", "shortest_distance_across_A": "The shortest distance between an atom of the substrate and one of the film.", "interface_dipole_eV": "How far joining raises the film's levels against the substrate's, from where a common vacuum level puts them."}, "search": ["the learned potential PET-MAD, with D3's dispersion, relaxed 32 placings, and has a work of separation of 1.63 J/m² for this one", "MgGeP₂ ends, before relaxing and in one cell of its face, in MgGeP₂, MgGeP₂ at 2.2 Å", "MoSi₂ ends, before relaxing and in one cell of its face, in Si, Mo at 1.3 Å, Si at 2.6 Å"], "other_endings": [], "bonding": "shortest distance across 2.23 Å (Si–P, the film's atom first); contacts within 1.17 times their covalent radii and 0.7 Å of both atoms' shortest: Si–P 4.6 per nm² at 2.23–2.39 Å, Si–Ge 2.3 per nm² at 2.40–2.43 Å, Si–Mg 3.5 per nm² at 2.58–2.93 Å", "structure": {"cell_A": [[6.673, 0.0, 0.0], [3.221, 12.892, 0.0], [0.0, 0.0, 43.2]], "symbols": "P Mg Ge P P Mg Ge P P Mg Ge P P Mg Ge P P Mg Ge P P Mg Ge P P Mg Ge P P Mg Ge P P Mg Ge P P Mg Ge P P Mg Ge P P Mg Ge P P Mg Ge P P Mg Ge P P Mg Ge P P Mg Ge P P Mg Ge P P Mg Ge P Si Mo Si Si Mo Si Si Mo Si Si Mo Si Si Mo Si Si Mo Si Si Mo Si Si Mo Si Si Mo Si Si Mo Si Si Mo Si Si Mo Si Si Mo Si Si Mo Si Si Mo Si Si Mo Si Si Mo Si Si Mo Si Si Mo Si Si Mo Si Si Mo Si Si Mo Si Si Mo Si Si Mo Si", "substrate_atoms": 72, "positions_from_the_learned_potential_A": [[4.84, 3.84, 7.13], [5.19, 6.23, 7.8], [2.94, 3.09, 7.93], [2.57, 0.84, 7.5], [1.49, 4.1, 9.38], [5.8, 3.23, 9.44], [1.64, 6.43, 9.51], [5.57, 0.72, 9.7], [2.24, 0.7, 11.44], [2.47, 3.22, 11.59], [4.97, 6.44, 11.6], [4.86, 4.12, 11.67], [5.7, 0.9, 13.49], [1.61, 6.45, 13.61], [5.81, 3.22, 13.61], [1.35, 3.93, 13.73], [4.69, 3.93, 15.52], [4.95, 6.45, 15.64], [2.47, 3.22, 15.64], [2.36, 0.9, 15.76], [1.5, 4.13, 17.55], [5.81, 3.22, 17.67], [1.61, 6.45, 17.67], [5.55, 0.71, 17.8], [2.17, 0.71, 19.6], [2.35, 3.22, 19.73], [4.99, 6.44, 19.67], [4.7, 4.13, 19.83], [5.49, 0.88, 21.59], [1.78, 6.41, 21.62], [5.59, 3.19, 21.76], [1.08, 3.99, 21.79], [4.3, 3.97, 23.65], [6.22, 0.02, 23.84], [2.02, 3.23, 23.73], [1.9, 0.93, 23.78], [3.11, 10.29, 7.13], [3.46, 12.67, 7.8], [7.89, 9.53, 7.93], [7.52, 7.29, 7.5], [6.44, 10.55, 9.38], [4.07, 9.67, 9.44], [6.59, 12.88, 9.51], [3.84, 7.17, 9.7], [7.19, 7.14, 11.44], [7.41, 9.67, 11.59], [3.24, 12.89, 11.6], [3.13, 10.56, 11.67], [3.97, 7.35, 13.49], [6.56, 12.89, 13.61], [4.08, 9.67, 13.61], [6.3, 10.38, 13.73], [2.96, 10.38, 15.52], [3.22, 12.89, 15.64], [7.42, 9.67, 15.64], [7.31, 7.35, 15.76], [6.45, 10.57, 17.55], [4.08, 9.67, 17.67], [6.56, 12.89, 17.67], [3.82, 7.15, 17.8], [7.2, 7.16, 19.56], [7.58, 9.67, 19.66], [9.86, 12.89, 19.73], [3.27, 10.57, 19.9], [4.12, 7.38, 21.59], [6.37, 12.87, 21.8], [4.46, 9.67, 21.73], [6.67, 10.39, 21.88], [3.45, 10.4, 23.69], [5.23, 6.41, 23.61], [7.89, 9.57, 23.73], [7.63, 7.3, 23.78], [7.83, 10.22, 36.07], [6.17, 8.61, 34.87], [7.83, 10.22, 33.61], [9.48, 11.83, 32.32], [7.83, 10.22, 31.06], [6.16, 8.61, 29.77], [7.82, 10.22, 28.51], [6.13, 8.61, 27.23], [7.77, 10.22, 26.04], [4.49, 10.22, 36.07], [2.84, 8.61, 34.87], [4.49, 10.22, 33.61], [6.14, 11.83, 32.32], [4.49, 10.22, 31.06], [2.83, 8.6, 29.78], [4.47, 10.23, 28.48], [2.79, 8.61, 27.27], [4.38, 10.17, 25.91], [1.24, 0.55, 36.07], [9.48, 11.83, 34.87], [1.24, 0.55, 33.61], [2.89, 2.16, 32.32], [1.24, 0.55, 31.06], [9.48, 11.83, 29.76], [1.25, 0.54, 28.48], [9.49, 11.84, 27.19], [1.42, 0.57, 25.96], [4.58, 0.55, 36.07], [6.15, 11.83, 34.87], [4.58, 0.55, 33.61], [6.23, 2.16, 32.32], [4.58, 0.55, 31.06], [6.14, 11.83, 29.77], [4.59, 0.54, 28.46], [6.13, 11.8, 27.23], [4.5, 0.55, 25.94], [1.22, 3.77, 36.07], [6.23, 2.16, 34.87], [1.21, 3.77, 33.61], [2.86, 5.38, 32.32], [1.21, 3.77, 31.06], [6.24, 2.16, 29.76], [1.2, 3.77, 28.48], [6.27, 2.16, 27.2], [1.25, 3.8, 25.97], [4.55, 3.77, 36.07], [2.9, 2.16, 34.87], [4.55, 3.77, 33.61], [6.2, 5.38, 32.32], [4.55, 3.77, 31.06], [2.9, 2.16, 29.78], [4.58, 3.78, 28.48], [2.94, 2.17, 27.28], [4.59, 3.72, 25.95], [7.86, 6.99, 36.07], [6.2, 5.38, 34.87], [7.86, 7.0, 33.61], [2.84, 8.61, 32.32], [7.85, 7.0, 31.06], [6.2, 5.38, 29.77], [7.84, 6.99, 28.49], [6.22, 5.38, 27.21], [7.91, 6.99, 25.97], [4.52, 6.99, 36.07], [2.87, 5.38, 34.87], [4.52, 7.0, 33.61], [6.17, 8.61, 32.32], [4.52, 7.0, 31.06], [2.86, 5.38, 29.77], [4.52, 6.99, 28.47], [2.87, 5.37, 27.23], [4.41, 7.05, 25.99]], "relaxed_positions_A": [[4.84, 3.84, 7.13], [5.19, 6.23, 7.8], [2.94, 3.09, 7.93], [2.57, 0.84, 7.5], [1.49, 4.1, 9.38], [5.8, 3.23, 9.44], [1.64, 6.43, 9.51], [5.57, 0.72, 9.7], [2.24, 0.7, 11.44], [2.47, 3.22, 11.59], [4.97, 6.44, 11.6], [4.86, 4.12, 11.67], [5.7, 0.9, 13.49], [1.61, 6.45, 13.61], [5.81, 3.22, 13.61], [1.35, 3.93, 13.73], [4.69, 3.93, 15.52], [4.95, 6.45, 15.64], [2.47, 3.22, 15.64], [2.36, 0.9, 15.76], [1.5, 4.13, 17.55], [5.81, 3.22, 17.67], [1.61, 6.45, 17.67], [5.55, 0.71, 17.8], [2.18, 0.72, 19.6], [2.35, 3.22, 19.73], [4.98, 6.45, 19.67], [4.7, 4.14, 19.82], [5.49, 0.9, 21.56], [1.77, 6.42, 21.63], [5.59, 3.2, 21.76], [1.07, 4.0, 21.79], [4.3, 3.99, 23.67], [6.18, 0.04, 23.82], [2.0, 3.25, 23.74], [1.9, 0.94, 23.83], [3.11, 10.29, 7.13], [3.46, 12.67, 7.8], [7.89, 9.53, 7.93], [7.52, 7.29, 7.5], [6.44, 10.55, 9.38], [4.07, 9.67, 9.44], [6.59, 12.88, 9.51], [3.84, 7.17, 9.7], [7.19, 7.14, 11.44], [7.41, 9.67, 11.59], [3.24, 12.89, 11.6], [3.13, 10.56, 11.67], [3.97, 7.35, 13.49], [6.56, 12.89, 13.61], [4.08, 9.67, 13.61], [6.3, 10.38, 13.73], [2.96, 10.38, 15.52], [3.22, 12.89, 15.64], [7.42, 9.67, 15.64], [7.31, 7.35, 15.76], [6.45, 10.57, 17.55], [4.08, 9.67, 17.67], [6.56, 12.89, 17.67], [3.82, 7.15, 17.8], [7.19, 7.17, 19.56], [7.59, 9.68, 19.66], [9.87, 12.89, 19.72], [3.28, 10.57, 19.91], [4.11, 7.4, 21.58], [6.36, 12.9, 21.82], [4.46, 9.69, 21.75], [6.67, 10.42, 21.87], [3.46, 10.41, 23.72], [5.23, 6.44, 23.59], [7.86, 9.6, 23.74], [7.64, 7.3, 23.8], [7.85, 10.19, 36.11], [6.19, 8.58, 34.91], [7.84, 10.2, 33.65], [9.49, 11.81, 32.36], [7.84, 10.19, 31.1], [6.17, 8.59, 29.8], [7.84, 10.2, 28.53], [6.15, 8.6, 27.26], [7.78, 10.26, 26.04], [4.51, 10.19, 36.11], [2.85, 8.58, 34.91], [4.51, 10.2, 33.65], [6.16, 11.81, 32.36], [4.5, 10.19, 31.1], [2.85, 8.58, 29.81], [4.47, 10.2, 28.5], [2.8, 8.59, 27.28], [4.37, 10.16, 25.91], [1.26, 0.52, 36.11], [9.5, 11.81, 34.91], [1.26, 0.53, 33.65], [2.91, 2.14, 32.36], [1.25, 0.52, 31.1], [9.49, 11.81, 29.8], [1.26, 0.53, 28.51], [9.52, 11.81, 27.23], [1.4, 0.54, 25.99], [4.6, 0.52, 36.11], [6.16, 11.81, 34.91], [4.59, 0.53, 33.65], [6.24, 2.14, 32.36], [4.59, 0.52, 31.1], [6.16, 11.81, 29.81], [4.59, 0.51, 28.45], [6.14, 11.78, 27.24], [4.5, 0.46, 25.88], [1.23, 3.75, 36.11], [6.25, 2.14, 34.91], [1.23, 3.75, 33.65], [2.88, 5.36, 32.36], [1.22, 3.75, 31.1], [6.24, 2.14, 29.79], [1.21, 3.74, 28.5], [6.28, 2.14, 27.22], [1.23, 3.78, 25.99], [4.57, 3.75, 36.11], [2.91, 2.14, 34.91], [4.56, 3.75, 33.65], [6.22, 5.36, 32.36], [4.56, 3.75, 31.1], [2.92, 2.14, 29.8], [4.58, 3.75, 28.51], [2.94, 2.15, 27.27], [4.61, 3.75, 25.96], [7.87, 6.97, 36.11], [6.22, 5.36, 34.91], [7.87, 6.97, 33.65], [2.85, 8.58, 32.36], [7.87, 6.97, 31.1], [6.22, 5.36, 29.8], [7.84, 6.97, 28.51], [6.23, 5.35, 27.23], [7.87, 6.96, 25.99], [4.54, 6.97, 36.11], [2.88, 5.36, 34.91], [4.54, 6.97, 33.65], [6.19, 8.58, 32.36], [4.53, 6.97, 31.1], [2.88, 5.36, 29.8], [4.53, 6.97, 28.48], [2.88, 5.35, 27.26], [4.48, 7.01, 25.99]], "largest_force_eV_per_A": 0.029}, "run_times": ["structure search with the learned potential PET-MAD and D3 (144 atoms): 314 s on 16 vCPUs (AMD EPYC).", "r²SCAN+rVV10 potentials and edges of a bulk crystal in our DFT code (8 atoms): 5 s on 16 vCPUs (AMD EPYC).", "HSE06 band edges of a bulk crystal in our DFT code (8 atoms): 10 s on 16 vCPUs (AMD EPYC).", "r²SCAN+rVV10 relaxation of a slab in our DFT code, 3 runs (72 to 144 atoms): 96 to 347 s each on 16 vCPUs (Intel Xeon).", "r²SCAN+rVV10 single point of a slab in our DFT code (144 atoms): 195 s on 60 vCPUs (Intel Xeon).", "r²SCAN+rVV10 single point of a slab in our DFT code, 2 runs (72 atoms): 48 to 208 s each on 16 vCPUs (Intel Xeon)."]}